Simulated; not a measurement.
{"formula": "FrSr2IO6", "space_group": "R3", "property": "band gap", "method": {"name": "HSE06, without phonons or spin–orbit coupling, but for the values that name the coupling", "program": "dft", "known_error": "In our tests on crystals other than halides to which it gave 4 to 6 eV, HSE06 missed 14 measured band gaps by 0.4 eV on average, nearly always too narrow, and 28 edges of absorption by as much, either way."}, "notes": ["The change that spin–orbit coupling makes to the gap is from HSE06 made self-consistent with it.", "Coordinates of k are in the reciprocal axes of the conventional cell.", "The remaining notes are on the crystal's structure and ground state.", "Nearly all the compounds of Fr from which the hull is built are copies of like elements' compounds, so a missing competing phase is likelier than usual."], "values": {"band_gap_eV": 4.22, "gap_type": "direct", "valence_top_at": "Γ", "conduction_bottom_at": "Γ", "least_direct_gap_eV": 4.22, "band_gap_with_spin_orbit_eV": 4.19, "gap_type_with_spin_orbit": "indirect", "least_direct_gap_with_spin_orbit_eV": 4.24}, "structure": {"cell": {"a": 6.122, "c": 16.864}, "sites": [["Fr", "3a", 0, 0, 0], ["Sr", "3a", 0, 0, 0.2154], ["Sr", "3a", 0, 0, 0.7463], ["I", "3a", 0, 0, 0.5497], ["O", "9b", 0.0533, 0.2819, 0.4886], ["O", "9b", 0.1423, 0.7511, 0.2858]], "relaxed_in": "r²SCAN", "starting_structure": "a guess, made by putting other elements into another crystal's structure, with its cell estimated from like compounds, by learned potentials and a fit to DFT's volumes"}, "ground_state": {"method": "r²SCAN", "program": "dft", "energy_above_hull_meV_per_atom": 76, "band_gap_eV": 3.12, "band_gap_with_spin_orbit_eV": 3.11, "magnetic_order": "none"}, "notes_on_the_results": {"notes": ["The valence bands are as high at the zone-boundary point k = (0, 0, 1.5), to within 0.01 eV."]}, "run_times": {"this_property": ["HSE06 single point with band energies, 2 runs (10 atoms): 28 s (3×3×3 k-mesh, bands at 3 k-points) and 39 s (25 k-points, bands at 2 k-points) on 16 vCPUs (Intel Xeon).", "HSE06+SOC single point with band energies (10 atoms, 25 k-points, bands at 2 k-points): 2.6 min on 32 vCPUs (AMD EPYC).", "Together these used 1.7 vCPU-hours."]}}